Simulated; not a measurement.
{"formula": "TlVPS5", "space_group": "C2/m", "property": "effective masses", "method": {"name": "r²SCAN without spin–orbit coupling or phonons, as the bare bands' conductivity masses, averaged over each edge's carriers at 300 K", "program": "The DFT code and BoltzTraP2 26.3.1"}, "notes": ["A carrier's mass is the harmonic mean over directions.", "The distance to the next band is the least at one k-point, among the states within 0.1 eV of the edge.", "A density-of-states mass is that of one band with both spins which would hold as many carriers.", "The moments are held in their order, which a real crystal may have lost at 300 K. Another order, even of nearly the same energy, can halve or double a heavy mass.", "Values are capped at 50 mₑ. A heavier mass is only rough, and the interpolation's noise can make it far too light.", "Coordinates of k are in the reciprocal axes of the conventional cell.", "The remaining notes are on the crystal's structure and ground state.", "r²SCAN can choose the wrong magnetic order, or give one to a crystal that really has none."], "caution": "Some of these results are doubtful; see the notes after them.", "structure": {"cell": {"a": 17.8, "b": 6.884, "c": 6.534, "beta": 100.65}, "sites": [["Tl", "4i", 0.2186, 0, 0.2217], ["V", "4g", 0, 0.2121, 0], ["P", "4i", 0.368, 0, 0.778], ["S", "4i", 0.065, 0, 0.842], ["S", "4i", 0.2545, 0, 0.7185], ["S", "4i", 0.4179, 0, 0.0906], ["S", "8j", 0.0833, 0.2602, 0.3316]], "relaxed_in": "r²SCAN", "starting_structure": "a guess, made by putting other elements into another crystal's structure, and relaxing or resizing it with learned potentials"}, "values": {"electron_mass_mₑ": 5.1, "electron_masses_by_direction_mₑ": {"along b": 1.7, "at 17° from [101]": "over 50", "at 27° from c": "over 50"}, "electron_density_of_states_mass_mₑ": 7.3, "effective_density_of_conduction_states_at_300_K_per_cm3": 5e+20, "conduction_bottom_at": "zone-boundary point k = (0.5, 0.5, −0.5)", "distance_to_the_next_conduction_band_of_its_spin_eV": 0.22, "distance_to_the_conduction_bottom_of_the_other_spin_eV": 0.72, "hole_mass_mₑ": 2.3, "hole_masses_by_direction_mₑ": {"along b": 0.93, "at 19° from the normal to the ab plane": 5.5, "at 19° from a": 16}, "hole_density_of_states_mass_mₑ": 2.0, "effective_density_of_valence_states_at_300_K_per_cm3": 7e+19, "valence_top_at": "zone-boundary point k = (0, 0, 0.5)", "distance_to_the_next_valence_band_of_its_spin_eV": 0.58, "distance_to_the_valence_top_of_the_other_spin_eV": 0.72}, "ground_state": {"method": "r²SCAN", "program": "dft", "energy_above_hull_meV_per_atom": 0, "magnetic_order": "ferromagnetic", "kind_of_order_is_decided_in_this_method": false}, "notes_on_the_results": {"notes": ["Electrons, whose edge lies at the zone-boundary point k = (0.5, 0.5, −0.5): 1.69 mₑ along b, 760 at 17° from [101] and 1800 at 27° from c, with a harmonic mean of 5.07. Their density-of-states mass, that of one band with both spins which would hold as many carriers as all their valleys do, is 7.31 mₑ. At the edge's own wavevector, the next band of its spin lies 0.49 eV higher. Among the states within 0.1 eV of the edge, that vertical distance falls to about 0.22 eV. The other spin's edge lies about 0.72 eV higher.", "HSE06 puts the conduction bottom at zone-boundary point k = (1, 0, 0), so the electrons' masses may differ from these.", "The gap of these bands, 0.17 eV, is well under HSE06's, 1.37, but HSE06 can overstate the gaps of such compounds, so either may be the nearer.", "The real crystal may be a metal, without these band edges.", "The remaining notes are on the crystal's structure and ground state.", "The magnetic order is undecided, since the lowest states are too close to rank with confidence.", "Calculated moments can open a gap as narrow as this crystal's in one that is really a metal, as r²SCAN's do in TaSe₂, though a real gap may also be wider."], "on_the_method": {"known_error": "We have no test on magnets or on bands as narrow as its electrons', whose masses depend strongly on the functional, and whose real carriers often hop as small polarons."}}, "run_times": {"this_property": ["r²SCAN single point with band energies, 6 runs (16 atoms, 120 k-points, spin-polarised): from 9 s (bands at 1 k-point) to 2.8 min (bands at 320 k-points) on 16 vCPUs, summing to 5.1 min.", "BoltzTraP2, band interpolation and Boltzmann transport (16 atoms, 4 bands, 395 irreducible k-points): 7 s on 4 vCPUs (AMD EPYC).", "Together these used 82 vCPU-minutes."]}}